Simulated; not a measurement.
{"formula": "Fr2Co3S4", "space_group": "Ibam", "property": "magnetic ordering temperature, exchange couplings and magnons", "method": {"name": "r²SCAN linear response, with a classical Monte Carlo", "program": "The DFT code and UppASD 6.0.2", "known_error": "On insulators it came within a fifth of the measured ordering temperature for 10 of 16 in our first test, but within a quarter for only 3 of 11 in a second, where it gave 0.5 to 5 times the measured one."}, "notes": ["These values belong to the calculated collinear order, which may well not be the real one, and another order would have others.", "The spins are turned slightly, with all the electrons free to relax, and the energy is mapped on E = −Σ J e·e over pairs of unit vectors, so a positive J favours parallel spins.", "The response is on a k-mesh of 81 points, with 192 empty bands and a smearing of 0.05 eV.", "The model leaves out anisotropy, which can hold a collinear order against a small gain.", "The Curie–Weiss temperature is much rougher than an ordering temperature, and can have the wrong sign where couplings compete.", "A coupling's neighbours are the number of such pairs that an atom of its first site has, on average.", "With the same couplings, quantum spins S would have mean-field and Curie–Weiss temperatures (S + 1)/S times as large as these classical ones.", "An element's sites are numbered as they come in the structure.", "The values leave out spin–orbit coupling.", "The remaining notes are on the crystal's structure and ground state.", "Nearly all the compounds of Fr from which the hull is built are copies of like elements' compounds, so a missing competing phase is likelier than usual.", "r²SCAN's large moments can open a gap in a chalcogenide or pnictide of Fe, Co or Ni that is really a metal, as FeSe is, though a real gap may also be over twice as wide.", "r²SCAN+rVV10 can choose the wrong magnetic order, or give one to a crystal that really has none."], "caution": "Some of these results are doubtful; see the notes after them.", "structure": {"cell": {"a": 5.676, "b": 11.241, "c": 13.944}, "sites": [["Fr", "8j", 0.2371, 0.3785, 0], ["Co", "4a", 0, 0, 0.25], ["Co", "8g", 0, 0.2653, 0.25], ["S", "16k", 0.2242, 0.1327, 0.163]], "relaxed_in": "r²SCAN+rVV10", "starting_structure": "a guess, made by putting other elements into another crystal's structure, with its cell estimated from like compounds, by learned potentials and a fit to DFT's volumes"}, "values": {"neel_temperature_K": null, "mean_field_temperature_K": null, "curie_weiss_temperature_K": -694, "model_keeps_the_order": false, "magnon_bandwidth_meV": null, "mean_spins_with_what_they_induce_μB": {"Co1": 2.73, "Co2": 2.62}, "chief_couplings": [{"pair": "Co2–Co2", "distance_Å": 2.86, "neighbours": 2, "spins": "opposed", "J_meV": -56.1}, {"pair": "Co2–Co2", "distance_Å": 5.68, "neighbours": 2, "spins": "parallel", "J_meV": -4.4}, {"pair": "Co2–Co2", "distance_Å": 6.97, "neighbours": 2, "spins": "opposed", "J_meV": -0.22}, {"pair": "Co1–Co2", "distance_Å": 2.98, "neighbours": 2, "spins": "opposed", "J_meV": -44.8}, {"pair": "Co1–Co2", "distance_Å": 3.87, "neighbours": 4, "spins": "parallel", "J_meV": -13.9}, {"pair": "Co1–Co2", "distance_Å": 6.41, "neighbours": 4, "spins": "opposed", "J_meV": 1.4}, {"pair": "Co1–Co1", "distance_Å": 5.68, "neighbours": 2, "spins": "parallel", "J_meV": -3.4}]}, "ground_state": {"method": "r²SCAN+rVV10", "program": "dft", "energy_above_hull_meV_per_atom": 0, "magnetic_order": "antiferromagnetic"}, "notes_on_the_results": {"notes": ["In this calculation it is an insulator.", "All of one atom's couplings add up to: Co1 +26.8, Co2 +111 meV. In such a sum each counts as positive where it favours this order. The model fades them out between 7 and 14 Å, and each sum is of the faded ones, though the chief couplings are given whole. In the model, parallel spins lie 132 meV per spin above this order, with the structure held.", "Cooled in UppASD, the model ends in a spiral or canted state, 4.2 meV per spin below this order. That gain is 9.1% of the cooled state's energy. In that state the Co1–Co2 pairs at 2.98 Å that are opposed in this order have a mean cosine of −0.49, and the Co1–Co2 pairs at 3.87 Å that are parallel in this order have a mean cosine of 0.00.", "In a classical Monte Carlo (UppASD) the cooled state orders at 37 K, against 426 K in mean field. Since that state isn't the collinear order that was calculated, neither of its temperatures is given as a value. Couplings from small turns may not hold so far from the calculated order, so they suggest only that turning some spins would lower it. In one direction its order has next to no stiffness, since its layers or chains are hardly coupled or since couplings cancel, and a lone layer or chain of such spins never quite orders. So the Monte Carlo's figure is only an estimate: the temperature at which the order spreads across the finite sample that was simulated, or across one of its layers. Whether and where the real crystal orders would depend on its anisotropy and on quantum fluctuations, which are left out.", "The remaining notes are on the crystal's structure and ground state.", "A non-collinear magnetic order, of which none was calculated, is likely to be lower."]}, "run_times": {"this_property": ["r²SCAN single point (18 atoms, 45 k-points, spin-polarised, light settings): 3.1 min on 4 vCPUs (Intel Xeon).", "r²SCAN single point with exchange couplings (18 atoms, 81 k-points, spin-polarised): 27 min on 16 vCPUs (Intel Xeon).", "UppASD, classical Heisenberg Monte Carlo temperature scan with the model's ground state (6 spins and 438 couplings per cell, supercells of some thousands of spins): 34 s on 16 vCPUs (Intel Xeon).", "Together these used 7.5 vCPU-hours."]}}